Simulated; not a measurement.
{"formula": "UIrB3", "space_group": "P6_3/mmc", "property": "Bader charges", "method": {"name": "r²SCAN, with Bader's analysis of the density", "program": "our DFT code", "known_error": "In our tests on over 100 crystals, our DFT code's and VASP's mean charges of an element differed by 0.01 e in the median, and by about 0.3 e at most, in perchlorates, where our DFT code's match a calculation with all the electrons."}, "notes": ["A Bader charge is not an oxidation state: in a salt it's usually smaller, and in an alloy it also counts how the atoms share the space.", "Our own script averages the atoms' charges, and gives any maximum of the density on a bond between two like atoms of a non-metal or metalloid to those atoms.", "Electrons between the atoms, as in an electride, count as an atom's unless the density has a maximum there.", "The values leave out spin–orbit coupling.", "The remaining notes are on the crystal's structure and ground state.", "A partly filled 5f shell has several states in r²SCAN, and a calculation can end in one that is up to 0.1 eV per atom above the lowest, with another gap and another ranking of the magnetic orders. In our tests, r²SCAN's volumes for metals with moments on uranium ran from 4% too small to 7% too large.", "DFT can miss strong correlation in the 5f bands of uranium, so the real states at the Fermi level may be quite different.", "r²SCAN can give a metal moments that are too large, or that the real one lacks, and can choose the wrong order."], "caution": "The crystal's structure or ground state is in some doubt; see the notes after the results.", "values": {"mean_charges_e": {"U": 1.82, "Ir": -0.48, "B": -0.45}, "mean_basin_volumes_Å3": {"U": 16.3, "Ir": 16.0, "B": 8.3}}, "structure": {"cell": {"a": 5.028, "c": 5.241}, "sites": [["U", "2c", "1/3", "2/3", 0.25], ["Ir", "2a", 0, 0, 0], ["B", "6h", 0.782, 0.564, 0.25]], "relaxed_in": "r²SCAN", "starting_structure": "a guess, made by putting other elements into another crystal's structure, and relaxing or resizing it with learned potentials"}, "ground_state": {"method": "r²SCAN", "program": "our DFT code", "energy_above_hull_meV_per_atom": 9, "magnetic_order": "ferromagnetic"}, "notes_on_the_results": {"notes": ["The remaining notes are on the crystal's structure and ground state.", "The ground state's moments on uranium are the spins alone, without the orbital moments that spin–orbit coupling brings. The real moments on uranium, and their order, may be quite different, and in many such metals they vanish.", "Spin–orbit coupling takes the ground state's density of states at the Fermi level from 0.54 to 0.69 per eV per atom. So large a change may come from a sharp peak, and is then unreliable."]}, "run_times": {"this_property": ["Our DFT code, r²SCAN single point with Bader charges (10 atoms, 10×10×10 k-mesh, spin-polarised): 79 s on 4 vCPUs (Intel Xeon)."]}}